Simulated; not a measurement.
{"formula": "Ca3La4O9", "space_group": "R3", "property": "orbital make-up of the electronic states", "method": {"name": "r²SCAN, with Löwdin's projections of the states", "program": "our DFT code", "known_error": "In our tests on 61 crystals, our DFT code and VASP agreed within 0.05 eV on a centre and 1 point on a share nine times in ten, but another choice of orbitals often changes a share by 10 to 60% of itself, and typically moves a centre by 0.1 eV, or by 0.3 for an early metal's d and 0.7 for a metal's p."}, "notes": ["Our DFT code projects the states on free atoms' orbitals, made orthogonal by Löwdin's method, and our own script averages over energy, so counts and shares are approximate.", "A shell's centre is the mean energy of the middle 80% of its filled states, over all its element's atoms, and its marks are the means around their 10% and 90% points. Its count includes its share of the bonds, so a formally empty shell has one too.", "What a shell has below the lowest energy that is counted, as in the 2s bands of N, O and F, is left out, so its count can be short.", "Energies are from the valence-band top, and states are counted down to −12 eV. A shell may have gaps between its marks, so its centre is a mean and needn't be a level. Weight in a distant band can pull a mark far out, and the centre too.", "The shares of the highest filled and the lowest empty state are means over any states that are degenerate with them. Those within 0.3 eV can differ, since a flatter band nearby can outweigh that state.", "The empty d shell of Ca is projected on for the shares, and not for the counts.", "The d shells of Ca and La are wide enough to take in part of the neighbours' states, so their weight in the filled states can be too high.", "The f shell of La is empty in the free atom, so its count is mixed in from other states, and its weight in the filled states depends much on the projection.", "r²SCAN puts the empty f levels of La too low, so their share of the lowest empty states can be too high.", "The remaining notes are on the crystal's structure and ground state.", "The gap in r²SCAN is typically 20 to 30% too narrow, by our tests."], "caution": "Some of these results are doubtful; see the notes after them.", "structure": {"cell": {"a": 6.029, "c": 26.612}, "sites": [["Ca", "3a", 0, 0, 0], ["Ca", "3a", 0, 0, 0.1808], ["Ca", "3a", 0, 0, 0.5635], ["La", "3a", 0, 0, 0.3064], ["La", "3a", 0, 0, 0.4365], ["La", "3a", 0, 0, 0.7376], ["La", "3a", 0, 0, 0.8722], ["O", "9b", 0.0229, 0.6668, 0.036], ["O", "9b", 0.0269, 0.3381, 0.9225], ["O", "9b", 0.0233, 0.6948, 0.4857]], "relaxed_in": "r²SCAN", "starting_structure": "a guess, made by putting other elements into a known structure and scaling its cell"}, "values": {"filled_shells": {"La 5d": {"electrons_per_atom": 1.3, "centre_eV": -1.84, "lower_mark_eV": -2.5, "upper_mark_eV": -0.9}, "La 4f": {"electrons_per_atom": 0.2, "centre_eV": -1.02, "lower_mark_eV": -2.0, "upper_mark_eV": -0.2}, "O 2p": {"electrons_per_atom": 4.9, "centre_eV": -1.27, "lower_mark_eV": -2.2, "upper_mark_eV": -0.4}}, "shares_within_0.3_eV_of_the_valence_band_top_percent": {"O 2p": 85, "La 4f": 3, "La 5d": 2, "Ca 3d": 2, "the rest": 8}, "shares_within_0.3_eV_of_the_conduction_band_bottom_percent": {"La 4f": 32, "La 5d": 11, "O 2p": 4, "Ca 3d": 3, "the rest": 50}, "shares_of_the_highest_filled_state_percent": {"O 2p": 88, "La 4f": 4, "the rest": 8}, "shares_of_the_lowest_empty_state_percent": {"La 4f": 23, "La 5d": 5, "Ca 3d": 3, "O 2p": 2, "the rest": 66}}, "ground_state": {"method": "r²SCAN", "program": "our DFT code", "energy_above_hull_meV_per_atom": 186, "magnetic_order": "none"}, "notes_on_the_results": {"notes": ["The rest of the states lies in shells that aren't named, such as most elements' outer s, or in no orbital, as between the atoms. At the conduction-band bottom it is so large that the named shells are a poor description. Most metals' empty p shells aren't projected on, so their neighbours' counts and shares take in part of that weight.", "The remaining notes are on the crystal's structure and ground state.", "The crystal's relaxation moved far from the starting structure."]}, "run_times": {"this_property": ["Our DFT code, r²SCAN single point with density of states, 2 runs (16 atoms, 5×5×5 k-mesh, 11×11×11 k-mesh for the density of states): 55 to 71 s each on 16 vCPUs (AMD EPYC).", "Of these, the runs added for the analysis of the shells (methods run: r²SCAN) used 15 vCPU-minutes.", "Of these, the runs added for the analysis of the band edges (methods run: r²SCAN) used 19 vCPU-minutes.", "A calculation may also rest on runs that weren't added for it."]}}